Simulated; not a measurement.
{"property": "the binding of an adsorbed atom to a step, and its effect on the step's energy", "crystal": "RuAl, in the B2 structure", "terrace": "(110)", "step": "the step along [1-11]", "guest": "Cl", "series": ["Adsorbed atoms at the step along [1-11] on RuAl(110), by the guest", "Cl adsorbed at steps, by the surface and its step"], "method": "Plane-wave PAW DFT in VASP 6.6.1, in r²SCAN+rVV10, PBEsol and RPBE, with the datasets Al, Cl and Ru (made for PBE), a cutoff of 400 eV and 0.3 eV of first-order Methfessel–Paxton smearing, from which the energies are extrapolated to none. In rVV10, b is 11.95. PBEsol relaxed the atoms, keeping their symmetry, until no force passed 0.020 eV/Å, with rough real-space projectors and 8 k-points in the whole zone. Each method's energy is a single point on that structure, stretched to the method's own bulk lattice, on 16 k-points in PBEsol and as dense a mesh in the others. The runs have no spin. There is no spin–orbit, zero-point or thermal term. No reconstruction was tried, though some real faces and edges have one. The slab is a (5 4 -1) vicinal face of 92 atoms, about 5 layers thick with its lowest 44 atoms held, whose terraces are 10.9 Å wide. It has one guest in each 10.3 Å along the steps. All sites share that cell and k-mesh, and the single points have a dipole correction.", "definitions": "The guest was relaxed from 7 hollow, bridge and top sites in the terrace's middle, and from 18 at the step: the hollows beside its edge or its foot, which is the lower terrace's first bare row, and the edge's bridges and tops, with the bridges between edge and foot. Of those starts, 7 were stopped after at most 15 steps, while still moving and over 0.5 eV above the lowest at the same place. Starts that ended alike are listed once, and one that slid to a repeat of a terrace's site nearer to a step is left out, though it can lie lower. Up to three sites at each place, within 0.15 eV of its lowest, then had each method's single point. No vibrations were calculated, so some sites may be saddles. Sites under the surface, at kinks or in place of a host's atom weren't tried, and may lie lower. The binding is the lowest energy in the terrace's middle less the lowest at the step, so a positive one means that the guest gathers at steps. The ratio of occupancies is the Boltzmann factor of that alone, for dilute guests in equilibrium. The change in the step's energy is for moving one guest from the terraces to each 10.3 Å of step. Distances are PBEsol's, with the edge and the terrace's plane taken at the unrelaxed sites, and neighbours' coordinates are along the step, across it towards the lower terrace, and up from the terrace. A change in the work function is from the clean slab's, is converged only to about 0.04 eV, and is left out where a run's density hadn't settled enough for that.", "known_errors": "This method missed our check against 30 observations of whether a guest gathers at steps, which asked it to beat always guessing steps. The sign of r²SCAN+rVV10's binding was right in 27 of the 29 that it was run on, and PBEsol's and RPBE's in 28 of 30, exactly as many as by that guess. Every wrong sign was that of a binding within about 0.06 eV of zero, and r²SCAN+rVV10's for Fe in Pt compared unlike magnetic states. The test is weak: only two of the observed guests stay on terraces, several were seen as rows and not as single atoms, and it doesn't test the binding's size. Those counts are for our usual k-mesh. On a denser one, r²SCAN+rVV10's binding of S on Cu(100) goes from just under zero to 0.02 eV, which makes that sign wrong too. The cell's size is the largest numerical error that we found. In PBEsol tests of guests on Cu, Mo and Ru, terraces about 1.5 times as wide moved the binding by 0.01 to 0.12 eV, which is 5 to 40% of those over 0.1 eV. From five to seven layers, that of Cu in Mo ranged from 0.30 to 0.35 eV. From five to eight, that of In in Cu fell from 0.13 to 0.09 eV, though on a denser k-mesh only from 0.11 to 0.10. Denser meshes moved four guests' bindings by at most 0.02 eV (17%), but that of S on a thinner slab of Cu(100) from 0.03 to 0.06 eV. For 40 guests on Cu and Ag that we chose for their sensitivity to the mesh, one 1.4 times as dense each way as our usual one moved the bindings by a median of 0.03 eV and by at most 0.05 eV, and those over 0.1 eV by 4 to 30%. On Al, a mesh 1.7 times as dense each way as our usual one moved them by up to 0.05 eV, which took that of Ag from 0.25 to 0.20 eV (20%). Relaxing in each method moved those of In and O on Cu, which have no spin, by under 0.01 eV (5%). In r²SCAN+rVV10 it lowered that of Mo in Cu, whose moment differs between methods, by 0.03 eV (19%). Randomly moved starts found no lower site in four cases.", "binding_to_the_step_eV": {"r²SCAN+rVV10": 0.3, "PBEsol": 0.23, "RPBE": 0.41}, "agreement": "The methods agree on its sign, and their range is 58% of their mean.", "lowest_at_the_step": {"r²SCAN+rVV10": "site 5", "PBEsol": "site 5, or site 6, within 0.05 eV", "RPBE": "site 5"}, "check_of_the_k_mesh": "On the relaxations' mesh, which is about 1.5 times as coarse each way, PBEsol's binding changes by -1 meV (0%), and its energies relative to the terrace by up to 6 meV. The values' own mesh usually errs by much less.", "log10_of_the_ratio_of_the_best_step_site's_occupancy_to_the_best_terrace_site's": {"25 °C": {"r²SCAN+rVV10": 5.0, "PBEsol": 3.9, "RPBE": 6.9}, "200 °C": {"r²SCAN+rVV10": 3.2, "PBEsol": 2.4, "RPBE": 4.4}, "400 °C": {"r²SCAN+rVV10": 2.2, "PBEsol": 1.7, "RPBE": 3.1}}, "change_in_the_step's_energy_at_this_coverage_meV_per_ang": {"r²SCAN+rVV10": -29, "PBEsol": -22, "RPBE": -39}, "clean_step_energy_from_thicker_slabs_meV_per_ang": {"r²SCAN+rVV10": 169, "PBEsol": 159, "RPBE": 139}, "sites": [{"site": 1, "place": "on the terrace", "nearest_atoms": "2 Ru of the terrace at 2.42 to 2.43 Å and 1 Al of the terrace at 2.43 Å", "above_the_terrace's_plane_ang": 1.85, "energy_relative_to_the_lowest_on_the_terrace_eV": {"r²SCAN+rVV10": 0.0, "PBEsol": 0.0, "RPBE": 0.0}, "neighbours_from_the_guest_ang": ["Ru 1.40 -0.78 -1.81", "Al -1.28 -0.89 -1.86", "Ru -0.31 1.60 -1.80"]}, {"site": 2, "place": "on the terrace", "nearest_atoms": "2 Ru of the terrace at 2.41 Å and 1 Al of the terrace at 2.51 Å", "above_the_terrace's_plane_ang": 1.88, "energy_relative_to_the_lowest_on_the_terrace_eV": {"r²SCAN+rVV10": 0.09, "PBEsol": 0.07, "RPBE": 0.06}}, {"site": 3, "place": "on the terrace", "nearest_atoms": "2 Al of the terrace at 2.48 to 2.49 Å and 1 Ru of the terrace at 2.48 Å", "above_the_terrace's_plane_ang": 1.86, "energy_above_this_place's_lowest_in_the_relaxations_eV": {"PBEsol": 0.26}}, {"site": 4, "place": "on the terrace", "nearest_atoms": "1 Al of the terrace at 2.22 Å", "above_the_terrace's_plane_ang": 2.2, "energy_above_this_place's_lowest_in_the_relaxations_eV": {"PBEsol": 0.79}}, {"site": 5, "place": "at the step", "nearest_atoms": "1 Al of the edge at 2.30 Å and 1 Ru of the edge at 2.36 Å", "beyond_the_edge_ang": 0.79, "above_the_edge_ang": 1.67, "energy_relative_to_the_lowest_on_the_terrace_eV": {"r²SCAN+rVV10": -0.3, "PBEsol": -0.23, "RPBE": -0.41}, "neighbours_from_the_guest_ang": ["Al 1.29 -0.85 -1.70", "Ru -1.35 -0.88 -1.73"]}, {"site": 6, "place": "at the step", "nearest_atoms": "1 Al of the edge at 2.27 Å and 1 Ru of the edge at 2.39 Å", "beyond_the_edge_ang": 0.79, "above_the_edge_ang": 1.63, "energy_relative_to_the_lowest_on_the_terrace_eV": {"r²SCAN+rVV10": -0.25, "PBEsol": -0.2, "RPBE": -0.36}}, {"site": 7, "place": "at the step", "nearest_atoms": "1 Ru of the foot at 2.41 Å, 1 Ru of the terrace at 2.43 Å and 1 Ru of the edge at 2.46 Å", "beyond_the_edge_ang": 2.36, "above_the_edge_ang": -0.05, "energy_relative_to_the_lowest_on_the_terrace_eV": {"r²SCAN+rVV10": -0.05, "PBEsol": -0.1, "RPBE": 0.03}}, {"site": 8, "place": "at the step", "nearest_atoms": "1 Al of the edge at 2.33 Å, 1 Ru of the edge at 2.42 Å and 1 Ru of the terrace at 2.62 Å", "beyond_the_edge_ang": -0.53, "above_the_edge_ang": 1.8, "energy_above_this_place's_lowest_in_the_relaxations_eV": {"PBEsol": 0.14}}, {"site": 9, "place": "at the step", "nearest_atoms": "1 Al of the terrace at 2.43 Å, 1 Ru of the terrace at 2.46 Å and 1 Ru of the edge at 2.48 Å", "beyond_the_edge_ang": -1.63, "above_the_edge_ang": 1.86, "energy_above_this_place's_lowest_in_the_relaxations_eV": {"PBEsol": 0.24}}, {"site": 10, "place": "at the step", "nearest_atoms": "1 Ru of the edge at 2.43 Å and 1 Ru of the terrace at 2.44 Å", "beyond_the_edge_ang": 2.48, "above_the_edge_ang": 0.14, "energy_above_this_place's_lowest_in_the_relaxations_eV": {"PBEsol": 0.26}}], "clean_slab_in_PBEsol": {"work_function_eV": 4.74}, "bulk_lattices_ang": {"r²SCAN+rVV10": {"a": 2.981}, "PBEsol": {"a": 2.978}, "RPBE": {"a": 3.02}}, "doubts": ["Some of these results are doubtful; see the notes after them."], "notes_on_the_results": {"doubts": ["In r²SCAN+rVV10, spin lowered most clean stepped slabs of this surface. It wasn't tried here, so that method's values may not be of its lowest state."]}, "run_times": ["r²SCAN+rVV10 fit of a bulk lattice, in VASP (2 atoms): 163 s on 16 vCPUs (AMD EPYC).", "PBEsol fit of a bulk lattice, in VASP (2 atoms): 38 s on 16 vCPUs (AMD EPYC).", "RPBE fit of a bulk lattice, in VASP (2 atoms): 39 s on 16 vCPUs (Intel Xeon).", "PBEsol relaxation of a slab, in VASP, 19 runs (46 to 93 atoms): 207 to 3,184 s each on 32 vCPUs (AMD EPYC, Intel Xeon).", "PBEsol relaxation of a slab, in VASP, which ended unfinished, 18 runs (93 atoms): 607 to 2,671 s each on 32 vCPUs (AMD EPYC, Intel Xeon).", "PBEsol single point of a slab, in VASP, 7 runs (92 to 93 atoms): 463 to 810 s each on 32 vCPUs (AMD EPYC, Intel Xeon).", "r²SCAN+rVV10 single point of a slab, in VASP, 5 runs (93 atoms): 712 to 2,095 s each on 32 vCPUs (AMD EPYC, Intel Xeon).", "RPBE single point of a slab, in VASP, 5 runs (93 atoms): 508 to 1,104 s each on 32 vCPUs (AMD EPYC, Intel Xeon)."]}